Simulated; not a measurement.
{"series": "Paramagnetic O on a site of P, at the charge 0, with S = 1/2", "what_changes": "the host or the site, and with them perhaps the atom that holds the spin", "about": "These values are gathered from the members' own records, and the series may have further members that aren't given here. A pair of members is compared in the methods that have both. The methods disagree on it if two put it in opposite orders, each by more than any stated margin, and it's otherwise too close to tell if one is within that margin. Signs are counted likewise. A percentage is null where the mean size is within the margin. Agreement between methods doesn't show that they're right.", "quantities": [{"quantity": "the isotropic hyperfine coupling of ¹⁷O, in MHz", "methods_and_checks": ["These are calculated by DFT in VASP, in HSE06, a dielectric-dependent PBE0, r²SCAN and PBEsol, all at HSE06's static structure, with no spin–orbit coupling. Even in the hybrids, a small isotropic part can be off by tens of per cent or more for that reason, as each record's tests on radicals show. Each cell has one k-point. For the same spin density a coupling goes as 1/S. Against measured couplings, HSE06's median error in size was 7% for nuclei other than transition-metal guests' own, which passed our check, and 39% for those, which missed it: d³ and d⁵ ions were too small, and the d⁷ and d⁸ ions of Co, Ni and Cu too large."], "members": [{"member": "O_P(0) in zinc-blende GaP", "HSE06": -183.0, "DD-PBE0": -190.0, "r²SCAN": -180.0, "PBEsol": -195.0}, {"member": "O_P(0) in zinc-blende InP", "HSE06": -355.0, "DD-PBE0": -320.0, "r²SCAN": -318.0, "PBEsol": -285.0}], "agreement": {"margin": 1.0, "all methods": {"on_each_member's_sign": {"agree": 2, "disagree": 0}, "on_each_pair's_order": {"agree": 1, "disagree": 0}}, "DD-PBE0 against HSE06": {"on_each_member's_sign": {"agree": 2, "disagree": 0}, "on_each_pair's_order": {"agree": 1, "disagree": 0}, "mean_difference": 14.0, "mean_absolute_difference_as_percent_of_the_mean_size": 7.8, "mean_absolute_difference_in_changes_between_members_as_percent_of_their_mean_size": 24.4}, "r²SCAN against HSE06": {"on_each_member's_sign": {"agree": 2, "disagree": 0}, "on_each_pair's_order": {"agree": 1, "disagree": 0}, "mean_difference": 20.0, "mean_absolute_difference_as_percent_of_the_mean_size": 7.4, "mean_absolute_difference_in_changes_between_members_as_percent_of_their_mean_size": 19.8}, "PBEsol against HSE06": {"on_each_member's_sign": {"agree": 2, "disagree": 0}, "on_each_pair's_order": {"agree": 1, "disagree": 0}, "mean_difference": 29.0, "mean_absolute_difference_as_percent_of_the_mean_size": 15.2, "mean_absolute_difference_in_changes_between_members_as_percent_of_their_mean_size": 47.7}}}, {"quantity": "the net spin in the space that is nearer to the guest than to any other atom, in electrons", "methods_and_checks": ["These are calculated by DFT in VASP, in HSE06, a dielectric-dependent PBE0, r²SCAN and PBEsol, all at HSE06's static structure, with no spin–orbit coupling. Even in the hybrids, a small isotropic part can be off by tens of per cent or more for that reason, as each record's tests on radicals show. Each cell has one k-point. For the same spin density a coupling goes as 1/S. Against measured couplings, HSE06's median error in size was 7% for nuclei other than transition-metal guests' own, which passed our check, and 39% for those, which missed it: d³ and d⁵ ions were too small, and the d⁷ and d⁸ ions of Co, Ni and Cu too large."], "members": [{"member": "O_P(0) in zinc-blende GaP", "HSE06": 0.099, "DD-PBE0": 0.099, "r²SCAN": 0.099, "PBEsol": 0.099}, {"member": "O_P(0) in zinc-blende InP", "HSE06": 0.094, "DD-PBE0": 0.093, "r²SCAN": 0.091, "PBEsol": 0.092}], "agreement": {"margin": 0.02, "all methods": {"on_each_member's_sign": {"agree": 2, "disagree": 0}, "on_each_pair's_order": {"agree": 0, "disagree": 0, "too_close_to_tell": 1}}, "DD-PBE0 against HSE06": {"on_each_member's_sign": {"agree": 2, "disagree": 0}, "on_each_pair's_order": {"agree": 0, "disagree": 0, "too_close_to_tell": 1}, "mean_difference": -0.0005, "mean_absolute_difference_as_percent_of_the_mean_size": 0.5, "mean_absolute_difference_in_changes_between_members_as_percent_of_their_mean_size": null}, "r²SCAN against HSE06": {"on_each_member's_sign": {"agree": 2, "disagree": 0}, "on_each_pair's_order": {"agree": 0, "disagree": 0, "too_close_to_tell": 1}, "mean_difference": -0.0015, "mean_absolute_difference_as_percent_of_the_mean_size": 1.6, "mean_absolute_difference_in_changes_between_members_as_percent_of_their_mean_size": null}, "PBEsol against HSE06": {"on_each_member's_sign": {"agree": 2, "disagree": 0}, "on_each_pair's_order": {"agree": 0, "disagree": 0, "too_close_to_tell": 1}, "mean_difference": -0.001, "mean_absolute_difference_as_percent_of_the_mean_size": 1.0, "mean_absolute_difference_in_changes_between_members_as_percent_of_their_mean_size": null}}}]}